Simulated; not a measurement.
{"material": "I4/mcm CuAl₂(101) on Pna2₁ MgSiN₂(100)", "family": "metals on semiconductors and insulators", "design": {"substrate": "MgSiN2", "film": "CuAl2", "fit": 1}, "method": "One abrupt interface between two stoichiometric slabs in vacuum, at 0 K, with the film strained to the substrate. Indices are on the axes of each space group's standard setting. Each crystal was relaxed beforehand in r²SCAN+rVV10 in VASP. The learned potential PET-MAD ranked its faces and endings, and with D3 chose the arrangement, and but for magnetic metals and some other magnets set the film's thinning and inner displacements and each slab's far face, which DFT holds as they are. r²SCAN+rVV10 in our DFT code (PAW, 480 eV, dipole correction) relaxed up to 6 Å on each side of the interface, and the same atoms of each slab alone, for up to three pairs of endings. The values are those of the pair with the highest work of separation less the cost of its two cuts, which is the potential's less what the bare slabs gain in DFT. Band edges are those of the unstrained bulk crystals in HSE06, plus any spin–orbit shift from r²SCAN in VASP, lined up by the atoms' potentials in each slab's middle, and followed to the interface along any field there.", "check_against_measurements": {"summary": "The barriers were compared with published measurements on 249 pairs, whatever face was measured and with a pair's two barriers related by its measured gap, and were 0.45 eV off for electrons and 0.53 for holes (root mean square), with the largest misses on wide gaps. Their differences between two substrates under one metal beat predicting none, though for electrons only narrowly without the gaps of over 5 eV, but those between two metals on one substrate didn't: they were 0.44 eV off against 0.38, though 70% of those measured at 0.2 eV or more had the right sign. The works were compared with those of 62 pairs, mostly from liquid drops on ceramics or glass and then raised by 28% (the median by which the solid metals' calculated surface energies exceed their liquids' measured surface tensions), and were 0.76 J/m² too high on average, most of all on nitrides, SiC and diamond, and their differences were worse than predicting none (1.04 against 0.54 J/m²). The dipole is unchecked. Where two metals' barriers were calculated to differ by 0.65 eV or more, the measured difference was typically a third of that, so a ranking of metals is the calculation's, and may not hold in real contacts. The 25 electron barriers that were calculated at 0.6 eV or less, with 1.5 eV or more for holes, were 0.5 eV too low on average. About a fifth of the library was added after this comparison: most of its magnets, ordered alloys and semimetals, every crystal of over 24 atoms, and those with Pr, Nd or a noble gas. Eleven electron barriers with those metals, seven of them Cr's, were then 0.77 eV off, or 0.43 without Cr on BN, which was 2.2 eV too low. Three more were stopped unfinished.", "properties": {"electron barrier": {"bar": "missed, with an error in a change of substrate of 0.63 eV, against a bar of 0.40 and 1.31 for predicting no change", "least_change_taken_as_resolved": "0.65 eV"}, "hole barrier": {"bar": "missed, with an error in a change of substrate of 0.80 eV, against a bar of 0.40 and 1.71 for predicting no change", "least_change_taken_as_resolved": "0.8 eV"}}, "failed": {"a barrier's change between two metals on one substrate": "an error of 0.44 eV, against a bar of 0.40 and 0.38 for predicting no change", "work of separation": "an error in a change of 1.04 J/m², against a bar of 0.45 and 0.54 for predicting no change"}}, "known_limit": "Against measurements of liquid metals on crystals with a gap, this method's works of separation did worse than predicting no change. They are those of ideal, clean faces, and can be many times the measured ones, above all on diamond, SiC and nitrides.", "warnings": ["Nothing tests how far the two crystals would react in time, or whether this interface could be grown. Other faces, endings or oxygen contents can give very different values."], "substrate": {"formula": "MgSiN2", "space_group": "Pna2_1", "lattice_lengths_A": [5.261, 6.445, 4.974], "face": "(100)", "cells_in_the_ending": 1, "outer_planes_before_relaxing": "MgSiN, N at 0.3 Å, MgSiN at 0.9 Å, N at 1.1 Å", "on_the_relaxed_bare_face": "each element's outermost atom lies at a depth of 0.0 Å for N, 0.0 Å for Mg and 0.6 Å for Si", "hse06_gap_eV": 5.59, "r2scan_rvv10_gap_without_spin_orbit_coupling_eV": 4.77, "spin_orbit_coupling_included": false, "bare_ionisation_energy_eV": 6.37, "bare_electron_affinity_eV": 0.78}, "film": {"formula": "CuAl2", "space_group": "I4/mcm", "lattice_lengths_A": [5.99, 5.99, 4.791], "face": "(101)", "cells_in_the_ending": 1, "outer_planes_before_relaxing": "Al, Cu at 0.3 Å, Al at 0.7 Å, Al at 1.9 Å", "on_the_relaxed_bare_face": "each element's outermost atom lies at a depth of 0.0 Å for Al and 0.3 Å for Cu", "note": "The lattice lengths are the unstrained crystal's, and the bare levels the strained film's.", "bare_work_function_eV": 4.59}, "fit": "4 cells of CuAl₂(101) on 3 of MgSiN₂(100), with [1-1-1] along [001], in 96.2 Å² and 252 atoms; the film is strained by +2.7% and +1.9% in the plane and −2.3% along its normal", "values": {"electron_barrier_eV": 3.11, "hole_barrier_eV": 2.48, "work_of_separation_J_per_m2": 2.01, "shortest_distance_across_A": 1.85, "interface_dipole_eV": 0.71}, "standard_errors": {}, "definitions": {"electron_barrier_eV": "The substrate's conduction edge less the Fermi level.", "hole_barrier_eV": "The Fermi level less the substrate's valence edge.", "work_of_separation_J_per_m2": "The energy to part the interface into two relaxed slabs, with the film still strained.", "shortest_distance_across_A": "The shortest distance between an atom of the substrate and one of the film.", "interface_dipole_eV": "How far joining raises the film's levels against the substrate's, from where a common vacuum level puts them."}, "search": ["the learned potential PET-MAD, with D3's dispersion, relaxed 32 placings, and has a work of separation of 2.08 J/m² for this one", "MgSiN₂ ends, before relaxing and in one cell of its face, in MgSiN, N at 0.3 Å, MgSiN at 0.9 Å, N at 1.1 Å", "CuAl₂ ends, before relaxing and in one cell of its face, in Al, Cu at 0.3 Å, Al at 0.7 Å, Al at 1.9 Å"], "other_endings": [], "bonding": "shortest distance across 1.85 Å (Al–N, the film's atom first); contacts within 1.17 times their covalent radii and 0.7 Å of both atoms' shortest: Al–N 4.2 per nm² at 1.85–1.93 Å, Cu–N 1.0 per nm² at 2.10 Å, Al–Si 3.1 per nm² at 2.40–2.64 Å, Cu–Si 2.1 per nm² at 2.44–2.77 Å, Cu–Mg 3.1 per nm² at 2.52–2.96 Å", "structure": {"cell_A": [[4.974, 0.0, 0.0], [0.0, 19.336, 0.0], [0.0, 0.0, 43.2]], "symbols": "N Mg Si N N Si Mg N N Mg Si N N Si Mg N N Mg Si N N Si Mg N N Mg Si N N Si Mg N N Mg Si N N Si Mg N N Mg Si N N Si Mg N N Mg Si N N Si Mg N N Mg Si N N Si Mg N N Mg Si N N Si Mg N N Mg Si N N Si Mg N N Mg Si N N Si Mg N N Mg Si N N Si Mg N N Mg Si N N Si Mg N N Mg Si N N Si Mg N N Mg Si N N Si Mg N N Mg Si N N Si Mg N N Mg Si N N Si Mg N N Mg Si N N Si Mg N N Mg Si N N Si Mg N N Mg Si N N Si Mg N N Mg Si N N Si Mg N Al Cu Al Al Cu Al Al Cu Al Al Cu Al Al Cu Al Al Cu Al Al Cu Al Al Cu Al Al Cu Al Al Cu Al Al Cu Al Al Cu Al Al Cu Al Al Cu Al Al Cu Al Al Cu Al Al Cu Al Al Cu Al Al Cu Al Al Cu Al Al Cu Al Al Cu Al Al Cu Al Al Cu Al Al Cu Al Al Cu Al Al Cu Al Al Cu Al", "substrate_atoms": 168, "positions_from_the_learned_potential_A": [[0.39, 5.49, 6.54], [2.4, 5.61, 6.59], [2.31, 2.47, 7.1], [0.69, 2.6, 6.89], [3.2, 3.86, 7.33], [4.96, 4.11, 7.39], [4.97, 0.76, 7.44], [2.89, 0.97, 7.64], [0.36, 4.2, 9.16], [2.49, 4.06, 9.34], [2.41, 0.79, 9.37], [0.7, 0.61, 9.45], [3.19, 5.84, 9.98], [4.92, 5.63, 10.08], [4.97, 2.42, 10.14], [2.87, 2.22, 10.27], [0.38, 5.44, 11.77], [2.48, 5.65, 11.9], [2.42, 2.41, 11.97], [0.69, 2.61, 12.08], [3.18, 3.84, 12.6], [4.91, 4.03, 12.71], [4.97, 0.79, 12.78], [2.87, 1.0, 12.91], [0.38, 4.22, 14.4], [2.48, 4.01, 14.53], [2.42, 0.81, 14.6], [0.69, 0.62, 14.71], [3.18, 5.83, 15.23], [4.91, 5.64, 15.34], [4.97, 2.43, 15.41], [2.87, 2.22, 15.54], [0.38, 5.44, 17.03], [2.48, 5.65, 17.16], [2.42, 2.41, 17.23], [0.69, 2.61, 17.35], [3.18, 3.84, 17.86], [4.91, 4.03, 17.97], [4.97, 0.79, 18.04], [2.87, 1.0, 18.18], [0.4, 4.23, 19.65], [2.5, 4.02, 19.79], [2.45, 0.83, 19.87], [0.72, 0.64, 19.99], [3.19, 5.83, 20.52], [4.92, 5.65, 20.57], [0.06, 2.45, 20.67], [2.94, 2.26, 20.83], [0.45, 5.49, 22.24], [2.54, 5.66, 22.49], [2.55, 2.37, 22.54], [0.84, 2.63, 22.62], [3.37, 3.8, 23.26], [0.14, 4.09, 23.2], [0.08, 0.79, 23.27], [2.97, 0.92, 23.37], [0.39, 11.93, 6.54], [2.4, 12.06, 6.59], [2.31, 8.91, 7.1], [0.69, 9.04, 6.89], [3.2, 10.3, 7.33], [4.96, 10.56, 7.39], [4.97, 7.2, 7.44], [2.89, 7.42, 7.64], [0.36, 10.65, 9.16], [2.49, 10.5, 9.34], [2.41, 7.23, 9.37], [0.7, 7.06, 9.45], [3.19, 12.28, 9.98], [4.92, 12.07, 10.08], [4.97, 8.87, 10.14], [2.87, 8.66, 10.27], [0.38, 11.89, 11.77], [2.48, 12.1, 11.9], [2.42, 8.86, 11.97], [0.69, 9.05, 12.08], [3.18, 10.28, 12.6], [4.91, 10.48, 12.71], [4.97, 7.24, 12.78], [2.87, 7.45, 12.91], [0.38, 10.67, 14.4], [2.48, 10.46, 14.53], [2.42, 7.25, 14.6], [0.69, 7.06, 14.71], [3.18, 12.27, 15.23], [4.91, 12.08, 15.34], [4.97, 8.88, 15.41], [2.87, 8.67, 15.54], [0.38, 11.89, 17.03], [2.48, 12.1, 17.16], [2.42, 8.86, 17.23], [0.69, 9.05, 17.35], [3.18, 10.28, 17.86], [4.91, 10.48, 17.97], [4.97, 7.24, 18.04], [2.87, 7.45, 18.18], [0.36, 10.66, 19.67], [2.46, 10.45, 19.8], [2.42, 7.25, 19.87], [0.7, 7.06, 19.94], [3.13, 12.26, 20.52], [4.86, 12.07, 20.58], [4.95, 8.83, 20.65], [2.85, 8.66, 20.83], [0.31, 11.88, 22.29], [2.39, 12.1, 22.49], [2.39, 8.81, 22.53], [0.65, 8.97, 22.59], [3.12, 10.26, 23.13], [4.84, 10.42, 23.12], [4.97, 7.19, 23.47], [2.86, 7.44, 23.49], [0.39, 18.38, 6.54], [2.4, 18.5, 6.59], [2.31, 15.36, 7.1], [0.69, 15.49, 6.89], [3.2, 16.75, 7.33], [4.96, 17.0, 7.39], [4.97, 13.65, 7.44], [2.89, 13.86, 7.64], [0.36, 17.09, 9.16], [2.49, 16.95, 9.34], [2.41, 13.68, 9.37], [0.7, 13.5, 9.45], [3.19, 18.73, 9.98], [4.92, 18.52, 10.08], [4.97, 15.31, 10.14], [2.87, 15.11, 10.27], [0.38, 18.33, 11.77], [2.48, 18.54, 11.9], [2.42, 15.3, 11.97], [0.69, 15.5, 12.08], [3.18, 16.73, 12.6], [4.91, 16.92, 12.71], [4.97, 13.68, 12.78], [2.87, 13.89, 12.91], [0.38, 17.11, 14.4], [2.48, 16.9, 14.53], [2.42, 13.7, 14.6], [0.69, 13.51, 14.71], [3.18, 18.72, 15.23], [4.91, 18.53, 15.34], [4.97, 15.32, 15.41], [2.87, 15.11, 15.54], [0.38, 18.33, 17.03], [2.48, 18.54, 17.16], [2.42, 15.3, 17.23], [0.69, 15.5, 17.35], [3.18, 16.73, 17.86], [4.91, 16.92, 17.97], [4.97, 13.68, 18.04], [2.87, 13.89, 18.18], [0.39, 17.13, 19.65], [2.48, 16.91, 19.79], [2.39, 13.68, 19.86], [0.66, 13.49, 19.97], [3.2, 18.73, 20.47], [4.92, 18.54, 20.58], [4.93, 15.32, 20.61], [2.83, 15.09, 20.78], [0.4, 18.33, 22.27], [2.48, 18.51, 22.4], [2.36, 15.32, 22.46], [0.63, 15.48, 22.54], [3.15, 16.73, 23.01], [4.83, 16.9, 23.12], [4.81, 13.71, 23.26], [2.71, 13.92, 23.47], [3.45, 16.28, 36.66], [3.94, 18.68, 36.46], [1.44, 18.05, 36.04], [1.46, 15.5, 34.97], [0.25, 0.4, 34.6], [4.0, 17.5, 34.21], [1.56, 18.13, 33.12], [0.28, 15.86, 32.76], [4.0, 0.7, 32.42], [4.01, 17.54, 31.31], [1.51, 16.84, 30.95], [1.47, 0.09, 30.6], [4.02, 0.71, 29.5], [2.75, 17.8, 29.12], [0.23, 17.16, 28.75], [1.46, 0.15, 27.82], [3.87, 18.8, 27.25], [2.82, 16.54, 26.85], [0.46, 17.41, 25.67], [0.28, 0.57, 25.77], [2.65, 0.57, 25.15], [2.21, 11.44, 36.66], [2.7, 13.85, 36.46], [0.19, 13.22, 36.04], [0.21, 10.67, 34.97], [3.98, 14.91, 34.6], [2.75, 12.67, 34.21], [0.32, 13.3, 33.12], [4.01, 11.03, 32.76], [2.76, 15.2, 32.42], [2.76, 12.71, 31.31], [0.27, 12.01, 30.95], [0.22, 14.59, 30.6], [2.82, 15.26, 29.49], [1.63, 12.94, 29.14], [4.1, 12.25, 28.83], [0.51, 14.68, 27.82], [3.01, 14.04, 27.35], [2.04, 11.73, 27.02], [4.55, 12.56, 26.1], [4.56, 15.03, 25.62], [1.99, 14.2, 25.17], [0.97, 6.61, 36.66], [1.45, 9.01, 36.46], [3.92, 8.39, 36.04], [3.94, 5.84, 34.97], [2.74, 10.07, 34.6], [1.51, 7.84, 34.21], [4.05, 8.46, 33.12], [2.77, 6.19, 32.76], [1.52, 10.36, 32.42], [1.52, 7.87, 31.31], [4.0, 7.17, 30.95], [3.95, 9.76, 30.6], [1.56, 10.34, 29.43], [0.31, 8.13, 29.04], [2.8, 7.49, 28.74], [4.09, 9.75, 27.56], [1.7, 9.02, 27.12], [0.0, 6.93, 26.76], [2.56, 7.26, 25.34], [3.17, 10.38, 25.21], [0.67, 10.26, 25.41], [4.7, 1.77, 36.66], [0.21, 4.18, 36.46], [2.68, 3.55, 36.04], [2.7, 1.0, 34.97], [1.49, 5.24, 34.6], [0.26, 3.0, 34.21], [2.8, 3.63, 33.12], [1.52, 1.36, 32.76], [0.27, 5.53, 32.42], [0.28, 3.04, 31.31], [2.76, 2.34, 30.95], [2.71, 4.93, 30.6], [0.28, 5.58, 29.47], [3.92, 3.33, 29.17], [1.41, 2.72, 28.81], [2.43, 5.07, 27.59], [4.92, 4.37, 27.31], [3.74, 2.11, 27.07], [1.22, 2.76, 25.97], [1.0, 5.13, 25.29], [3.39, 4.22, 25.15]], "relaxed_positions_A": [[0.39, 5.49, 6.54], [2.4, 5.61, 6.59], [2.31, 2.47, 7.1], [0.69, 2.6, 6.89], [3.2, 3.86, 7.33], [4.96, 4.11, 7.39], [4.97, 0.76, 7.44], [2.89, 0.97, 7.64], [0.36, 4.2, 9.16], [2.49, 4.06, 9.34], [2.41, 0.79, 9.37], [0.7, 0.61, 9.45], [3.19, 5.84, 9.98], [4.92, 5.63, 10.08], [4.97, 2.42, 10.14], [2.87, 2.22, 10.27], [0.38, 5.44, 11.77], [2.48, 5.65, 11.9], [2.42, 2.41, 11.97], [0.69, 2.61, 12.08], [3.18, 3.84, 12.6], [4.91, 4.03, 12.71], [4.97, 0.79, 12.78], [2.87, 1.0, 12.91], [0.38, 4.22, 14.4], [2.48, 4.01, 14.53], [2.42, 0.81, 14.6], [0.69, 0.62, 14.71], [3.18, 5.83, 15.23], [4.91, 5.64, 15.34], [4.97, 2.43, 15.41], [2.87, 2.22, 15.54], [0.38, 5.44, 17.03], [2.48, 5.65, 17.16], [2.42, 2.41, 17.23], [0.69, 2.61, 17.35], [3.18, 3.84, 17.86], [4.91, 4.03, 17.97], [4.97, 0.79, 18.04], [2.87, 1.0, 18.18], [0.4, 4.23, 19.65], [2.5, 4.03, 19.79], [2.45, 0.83, 19.87], [0.72, 0.64, 19.99], [3.2, 5.83, 20.52], [4.93, 5.65, 20.57], [0.06, 2.45, 20.69], [2.94, 2.26, 20.83], [0.46, 5.48, 22.24], [2.55, 5.65, 22.49], [2.55, 2.38, 22.55], [0.84, 2.64, 22.63], [3.38, 3.8, 23.28], [0.15, 4.1, 23.23], [0.09, 0.79, 23.29], [2.96, 0.92, 23.37], [0.39, 11.93, 6.54], [2.4, 12.06, 6.59], [2.31, 8.91, 7.1], [0.69, 9.04, 6.89], [3.2, 10.3, 7.33], [4.96, 10.56, 7.39], [4.97, 7.2, 7.44], [2.89, 7.42, 7.64], [0.36, 10.65, 9.16], [2.49, 10.5, 9.34], [2.41, 7.23, 9.37], [0.7, 7.06, 9.45], [3.19, 12.28, 9.98], [4.92, 12.07, 10.08], [4.97, 8.87, 10.14], [2.87, 8.66, 10.27], [0.38, 11.89, 11.77], [2.48, 12.1, 11.9], [2.42, 8.86, 11.97], [0.69, 9.05, 12.08], [3.18, 10.28, 12.6], [4.91, 10.48, 12.71], [4.97, 7.24, 12.78], [2.87, 7.45, 12.91], [0.38, 10.67, 14.4], [2.48, 10.46, 14.53], [2.42, 7.25, 14.6], [0.69, 7.06, 14.71], [3.18, 12.27, 15.23], [4.91, 12.08, 15.34], [4.97, 8.88, 15.41], [2.87, 8.67, 15.54], [0.38, 11.89, 17.03], [2.48, 12.1, 17.16], [2.42, 8.86, 17.23], [0.69, 9.05, 17.35], [3.18, 10.28, 17.86], [4.91, 10.48, 17.97], [4.97, 7.24, 18.04], [2.87, 7.45, 18.18], [0.36, 10.66, 19.67], [2.47, 10.45, 19.8], [2.43, 7.25, 19.87], [0.7, 7.06, 19.94], [3.14, 12.26, 20.53], [4.87, 12.08, 20.6], [4.95, 8.84, 20.66], [2.86, 8.66, 20.83], [0.32, 11.88, 22.3], [2.41, 12.07, 22.51], [2.41, 8.8, 22.54], [0.66, 8.96, 22.59], [3.15, 10.25, 23.16], [4.87, 10.41, 23.15], [4.99, 7.19, 23.47], [2.86, 7.42, 23.5], [0.39, 18.38, 6.54], [2.4, 18.5, 6.59], [2.31, 15.36, 7.1], [0.69, 15.49, 6.89], [3.2, 16.75, 7.33], [4.96, 17.0, 7.39], [4.97, 13.65, 7.44], [2.89, 13.86, 7.64], [0.36, 17.09, 9.16], [2.49, 16.95, 9.34], [2.41, 13.68, 9.37], [0.7, 13.5, 9.45], [3.19, 18.73, 9.98], [4.92, 18.52, 10.08], [4.97, 15.31, 10.14], [2.87, 15.11, 10.27], [0.38, 18.33, 11.77], [2.48, 18.54, 11.9], [2.42, 15.3, 11.97], [0.69, 15.5, 12.08], [3.18, 16.73, 12.6], [4.91, 16.92, 12.71], [4.97, 13.68, 12.78], [2.87, 13.89, 12.91], [0.38, 17.11, 14.4], [2.48, 16.9, 14.53], [2.42, 13.7, 14.6], [0.69, 13.51, 14.71], [3.18, 18.72, 15.23], [4.91, 18.53, 15.34], [4.97, 15.32, 15.41], [2.87, 15.11, 15.54], [0.38, 18.33, 17.03], [2.48, 18.54, 17.16], [2.42, 15.3, 17.23], [0.69, 15.5, 17.35], [3.18, 16.73, 17.86], [4.91, 16.92, 17.97], [4.97, 13.68, 18.04], [2.87, 13.89, 18.18], [0.39, 17.13, 19.65], [2.48, 16.91, 19.8], [2.39, 13.68, 19.86], [0.66, 13.49, 19.97], [3.2, 18.74, 20.47], [4.92, 18.54, 20.59], [4.93, 15.32, 20.64], [2.83, 15.09, 20.79], [0.4, 18.33, 22.27], [2.48, 18.51, 22.4], [2.36, 15.32, 22.48], [0.63, 15.49, 22.56], [3.15, 16.73, 23.01], [4.83, 16.91, 23.16], [4.82, 13.7, 23.29], [2.71, 13.91, 23.48], [3.47, 16.28, 36.73], [3.96, 18.69, 36.53], [1.46, 18.06, 36.11], [1.48, 15.51, 35.04], [0.27, 0.41, 34.67], [4.02, 17.51, 34.28], [1.58, 18.14, 33.19], [0.3, 15.87, 32.83], [4.02, 0.7, 32.49], [4.03, 17.55, 31.38], [1.53, 16.85, 31.02], [1.49, 0.1, 30.67], [4.05, 0.7, 29.56], [2.77, 17.79, 29.17], [0.26, 17.17, 28.8], [1.48, 0.15, 27.84], [3.88, 18.8, 27.31], [2.77, 16.54, 26.91], [0.41, 17.44, 25.69], [0.28, 0.57, 25.79], [2.68, 0.59, 25.17], [2.23, 11.45, 36.73], [2.72, 13.85, 36.53], [0.21, 13.23, 36.11], [0.23, 10.68, 35.04], [4.0, 14.91, 34.67], [2.77, 12.68, 34.28], [0.34, 13.3, 33.19], [4.03, 11.03, 32.83], [2.78, 15.2, 32.49], [2.78, 12.71, 31.38], [0.29, 12.02, 31.02], [0.24, 14.6, 30.67], [2.84, 15.26, 29.55], [1.64, 12.93, 29.22], [4.09, 12.22, 28.91], [0.48, 14.68, 27.92], [2.98, 14.04, 27.42], [2.0, 11.72, 27.08], [4.51, 12.57, 26.19], [4.6, 15.05, 25.7], [2.05, 14.19, 25.2], [0.99, 6.61, 36.73], [1.47, 9.02, 36.53], [3.94, 8.39, 36.11], [3.96, 5.84, 35.04], [2.76, 10.08, 34.67], [1.53, 7.84, 34.28], [4.07, 8.47, 33.19], [2.79, 6.2, 32.83], [1.54, 10.37, 32.49], [1.54, 7.88, 31.38], [4.02, 7.18, 31.02], [3.97, 9.77, 30.67], [1.59, 10.32, 29.49], [0.31, 8.12, 29.09], [2.81, 7.49, 28.76], [4.07, 9.75, 27.58], [1.64, 9.03, 27.16], [0.01, 6.91, 26.79], [2.57, 7.26, 25.36], [3.08, 10.33, 25.26], [0.6, 10.32, 25.45], [4.72, 1.78, 36.73], [0.23, 4.18, 36.53], [2.7, 3.56, 36.11], [2.72, 1.01, 35.04], [1.51, 5.24, 34.67], [0.29, 3.01, 34.28], [2.82, 3.63, 33.19], [1.54, 1.37, 32.83], [0.29, 5.54, 32.49], [0.3, 3.05, 31.38], [2.78, 2.35, 31.02], [2.73, 4.93, 30.67], [0.3, 5.58, 29.53], [3.94, 3.32, 29.24], [1.43, 2.73, 28.9], [2.44, 5.09, 27.58], [4.93, 4.37, 27.39], [3.76, 2.1, 27.12], [1.26, 2.73, 26.09], [0.96, 5.08, 25.32], [3.38, 4.22, 25.16]], "largest_force_eV_per_A": 0.062}, "run_times": ["structure search with the learned potential PET-MAD and D3 (252 atoms): 572 s on 16 vCPUs (Intel Xeon).", "r²SCAN+rVV10 potentials and edges of a bulk crystal in our DFT code (16 atoms): 6 s on 16 vCPUs (AMD EPYC).", "HSE06 band edges of a bulk crystal in our DFT code (16 atoms): 16 s on 16 vCPUs (AMD EPYC).", "r²SCAN+rVV10 relaxation of a slab in our DFT code, 3 runs (84 to 252 atoms): 88 to 1,124 s each on 16 vCPUs (AMD EPYC).", "r²SCAN+rVV10 single point of a slab in our DFT code, 3 runs (84 to 252 atoms): 89 to 509 s each on 16 vCPUs (AMD EPYC)."]}